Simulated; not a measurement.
{"formula": "Bi3NbO7", "space_group": "P-1", "property": "band gap", "method": {"name": "HSE06, without phonons or spin–orbit coupling, but for the values that name the coupling", "program": "dft", "known_error": "In our tests on 25 oxides of early transition metals to which it gave 2 to 4 eV, HSE06 missed the measured gap, mostly an edge of absorption, by 0.4 eV on average, and was usually too wide."}, "notes": ["HSE06's band edges were sought on its k-mesh, at points where the ground state's bands lie at or near their edges, and where its own levels pointed to a narrower gap. So a place that symmetry doesn't fix is usually taken from those bands, and is only rough.", "The change that spin–orbit coupling makes to the gap is from HSE06 made self-consistent with it.", "Coordinates of k are in the reciprocal axes of the conventional cell."], "structure": {"cell": {"a": 6.657, "b": 6.966, "c": 7.64, "alpha": 73.15, "beta": 88.9, "gamma": 75.6}, "sites": [["Bi", "2i", 0.2599, 0.4884, 0.3805], ["Bi", "2i", 0.2657, 0.5389, 0.8719], ["Bi", "2i", 0.4841, 0.0148, 0.7569], ["Nb", "1a", 0, 0, 0], ["Nb", "1b", 0, 0, 0.5], ["O", "2i", 0.0924, 0.9295, 0.7684], ["O", "2i", 0.1036, 0.6978, 0.1264], ["O", "2i", 0.0972, 0.697, 0.5278], ["O", "2i", 0.2752, 0.0392, 0.4337], ["O", "2i", 0.2753, 0.0501, 0.0331], ["O", "2i", 0.4736, 0.3819, 0.689], ["O", "2i", 0.4725, 0.3343, 0.1292]], "relaxed_in": "r²SCAN", "starting_structure": "a guess, made by putting other elements into another crystal's structure, and relaxing or resizing it with learned potentials"}, "values": {"band_gap_eV": 3.51, "gap_type": "indirect", "valence_top_at": "zone-boundary point k = (0.5, 0.5, 0)", "conduction_bottom_at": "near k = (0.29, 0.09, −0.41)", "least_direct_gap_eV": 3.78, "least_direct_gap_at": "Γ", "band_gap_with_spin_orbit_eV": 3.23, "least_direct_gap_with_spin_orbit_eV": 3.33}, "ground_state": {"method": "r²SCAN", "program": "dft", "energy_above_hull_meV_per_atom": 0, "band_gap_eV": 2.77, "band_gap_with_spin_orbit_eV": 2.51, "magnetic_order": "none"}, "run_times": {"this_property": ["HSE06 single point with band energies, 2 runs (22 atoms, bands at 3 k-points): 22 s (12 k-points) and 42 s (36 k-points) on 16 vCPUs (AMD EPYC).", "HSE06+SOC single point with band energies (22 atoms, 12 k-points, bands at 3 k-points): 95 s on 32 vCPUs (AMD EPYC).", "Together these used 68 vCPU-minutes."]}}